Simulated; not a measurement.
{"property": "how strain changes a point defect's energies", "host": "wurtzite AlN", "formula": "AlN", "defect": "O on a site of N", "symbol": "O_N", "method": "Plane-wave PAW DFT, in a supercell of 160 sites with one k-point away from Γ, Gaussian smearing of 0.01 eV and no symmetry, at 0 K and without vibrations, dispersion or spin–orbit coupling. Each charge starts from its own lowest site, structure and spin, which a search of many sites, rebonded shapes and random moves had found in r²SCAN and HSE06, without strain and with an older build. HSE06 relaxed the atoms to 0.005 eV/Å without strain, and to 0.01 at each strain of the series. DD-r²SCAN and r²SCAN each moved the atoms again, without strain. Each method has its own lattice and elastic constants, and its cutoff's middle is 510 eV in HSE06, 570 eV in DD-r²SCAN and 570 eV in r²SCAN. DD-r²SCAN is a dielectric-dependent global hybrid on r²SCAN, whose 23.6% of exact exchange is the inverse of r²SCAN's optical permittivity. G₀W₀ gives only the slope of the host's gap, on r²SCAN's orbitals and lattice and among 6×6×2 k-points, and warned that its gap or screening isn't converged. Each relaxed cell was searched for lower electronic states. A strained one starts from the unstrained structure and magnetic order, so another form may come lower under strain. Dipoles come from the stress less the perfect supercell's, averaged over the defect's own symmetry. Charged formation energies have Kumagai and Oba's correction, with r²SCAN's static permittivity and its slope in the strain. Their dipoles take the band edge's own slope, in place of the program's estimated offset.", "known_error": "Against measurements, and as a share of their mean size, HSE06 missed the volumes of 12 dopants in Si, Ge, GaAs and diamond by 20% on average, the pressure shifts of 16 levels in Si, Ge, GaAs and InP by 19%, and the traceless dipoles of 6 defects in Si and diamond by 26%, with every clear sign right. Most of those levels' shifts are largely the band's own. No other host was checked, and so no oxide or nitride.", "definitions": "Strain and stress are positive in tension. The conventional cell's a lies along x and its b in the plane of x and y, and tensors are listed as xx, yy, zz, yz, xz and xy. The elastic dipole is minus the formation energy's slope in the strain, with the atoms' chemical potentials fixed. The relaxation volume is that energy's slope in the pressure, where 1 Å³ is 6.24 meV/GPa. It's the crystal's change of volume at a fixed number of sites. An atom's listed neighbours are only its nearest, and may leave out bonds that are over about a tenth longer. A charged defect's values depend on where its electrons go, and have the Fermi level tied to the valence band's top unless they name the conduction band. Where a strain splits either edge, dipoles and slopes take its mean, while the series takes the highest valence state and the lowest conduction one. Under biaxial strain the crystal is a film on the named plane with a free face, and under uniaxial stress a bar along the named direction with free sides, both by linear elasticity. Slopes are for the printed orientation under each equivalent plane or direction. The series takes at each sign the one that lowers the energy most, as if the defect could turn. Each charge is oriented and turned by itself, so the difference of two charges' printed slopes needn't be a level's. The values hold only for the printed form and its copies under the host's symmetry. Any form on an unlike site or along an unlike bond (basal instead of along c, or the reverse) wasn't strained, though it can lie close in energy and have slopes of the other sign.", "notes": [], "host_crystal": {"space_group": "P6_3mc", "a_b_c_Å": {"HSE06": [3.105, 3.105, 4.968], "DD-r²SCAN": [3.094, 3.094, 4.951], "r²SCAN": [3.107, 3.107, 4.979]}, "volume_per_atom_Å3": {"HSE06": 10.37, "DD-r²SCAN": 10.26, "r²SCAN": 10.41}, "bulk_modulus_GPa": {"HSE06": 212, "DD-r²SCAN": 220, "r²SCAN": 210}, "elastic_constants_in_HSE06_GPa": {"C11": 406, "C12": 140, "C13": 110, "C33": 381, "C44": 123, "C66": 133}, "band_gap_eV": {"HSE06": 5.62, "DD-r²SCAN": 6.79, "r²SCAN": 4.91}, "gap_under_pressure_meV_per_GPa": {"HSE06": 43.7, "DD-r²SCAN": 43.8, "r²SCAN": 42.1, "G₀W₀": 47.5}, "dipole_to_add_per_unit_charge_for_the_conduction_band_in_HSE06_eV": [12.2, 12.2, 4.4, 0.0, 0.0, 0.0]}, "states": [{"charge": 1, "net_spin_μB": 0, "structure_in_HSE06": {"point_group_within_0.1_Å": "3m", "in_words": "One O has 4 Al at 1.95 to 1.97 Å, and lies on a site of N, which in the perfect crystal has 4 neighbours at a mean 1.89 Å.", "nearest_atoms_Å": ["O 0.00 0.00 0.00", "Al 0.00 -1.85 0.61", "Al 1.60 0.93 0.61", "Al -1.60 0.93 0.61", "Al 0.00 0.00 -1.97"]}, "Bader_charges_and_volumes_in_HSE06": "O -1.79 e and 14.8 Å³; the perfect host's Al +2.48 e and 3.7 Å³; the perfect host's N -2.48 e and 17.0 Å³", "elastic_dipole_eV": {"HSE06": [-4.3, -4.3, 4.3, 0.0, 0.0, 0.0], "DD-r²SCAN": [-4.6, -4.6, 4.3, 0.0, 0.0, 0.0], "r²SCAN": [-4.1, -4.1, 4.6, 0.0, 0.0, 0.0]}, "relaxation_volume_Å3": {"HSE06": -0.8, "DD-r²SCAN": -0.9, "r²SCAN": -0.7}, "relaxation_volume_with_the_Fermi_level_at_the_conduction_band_Å3": {"HSE06": 6.2, "DD-r²SCAN": 6.1, "r²SCAN": 6.1}, "slopes_of_the_formation_energy": {"meV_per_%_of_biaxial_strain": {"(0 0 1)": {"HSE06": 111, "DD-r²SCAN": 116, "r²SCAN": 108}}, "meV_per_%_of_strain_under_uniaxial_stress": {"[1 0 0], [1 1 0], [0 1 0]": {"HSE06": 39, "DD-r²SCAN": 41, "r²SCAN": 39}}}}, {"charge": -1, "net_spin_μB": 0, "structure_in_HSE06": {"point_group_within_0.1_Å": "m", "in_words": "One O lies between the sites, with 3 Al at 1.74 to 1.83 Å. A site of N, which in the perfect crystal has 4 neighbours at a mean 1.89 Å, is empty, with 3 Al at 1.79 to 1.92 Å and 1 Al at 2.12 Å from its middle.", "nearest_atoms_Å": ["O 0.33 -0.20 -0.25", "Al -0.24 0.14 -1.86", "Al 1.14 1.04 0.83", "Al -0.32 -1.52 0.83", "Al -1.85 1.08 1.02"]}, "Bader_charges_and_volumes_in_HSE06": "O -1.83 e and 13.1 Å³", "elastic_dipole_eV": {"HSE06": [10.0, 7.8, 3.4, 1.8, -3.0, -2.0], "DD-r²SCAN": [10.3, 7.8, 3.5, 1.9, -3.4, -2.1], "r²SCAN": [9.7, 7.5, 3.4, 1.9, -3.2, -1.9]}, "relaxation_volume_Å3": {"HSE06": 5.2, "DD-r²SCAN": 5.1, "r²SCAN": 5.1}, "relaxation_volume_with_the_Fermi_level_at_the_conduction_band_Å3": {"HSE06": -1.8, "DD-r²SCAN": -2.0, "r²SCAN": -1.7}, "slopes_of_the_formation_energy": {"meV_per_%_of_biaxial_strain": {"(0 0 1)": {"HSE06": -159, "DD-r²SCAN": -162, "r²SCAN": -153}}, "meV_per_%_of_strain_under_uniaxial_stress": {"[1 0 0], [0 1 0]": {"HSE06": -71, "DD-r²SCAN": -74, "r²SCAN": -69}, "[1 1 0]": {"HSE06": -27, "DD-r²SCAN": -26, "r²SCAN": -26}}}}], "levels": [{"transition": "(+1/-1)", "above_the_valence_band_eV": {"HSE06": 5.15, "DD-r²SCAN": 5.8, "r²SCAN": 4.61}, "growth_of_its_distance_from_the_valence_band_meV_per_GPa": {"HSE06": 19, "DD-r²SCAN": 19, "r²SCAN": 18}, "growth_of_its_distance_from_the_conduction_band_meV_per_GPa": {"HSE06": 25, "DD-r²SCAN": 25, "r²SCAN": 24}}], "agreement_of_the_methods": "Each of the defect's volumes and slopes has 3 methods. Of the 11 that aren't close to zero, they agree on every sign, and their range is a median 5% of the largest size. They agree on the order of the charges' volumes.", "series_in_HSE06": {"hydrostatic_pressure": {"volume_change_%": [-1.5, 0.0, 1.5], "pressure_GPa": [3.27, 0.0, -3.08], "band_gap_eV": [5.761, 5.623, 5.485], "charge_+1": {"change_in_formation_energy_meV": [-16, 0, 15], "the_same_at_the_conduction_band_meV": [123, 0, -123], "mean_distance_from_O_to_its_4_nearest_Al_Å": [1.944, 1.956, 1.967]}, "charge_-1": {"change_in_formation_energy_meV": [100, 0, -103], "mean_distance_from_O_to_its_3_nearest_Al_Å": [1.793, 1.799, 1.806]}, "(+1/-1)_above_the_valence_band_eV": [5.204, 5.146, 5.087]}, "biaxial_strain_on_(0 0 1)": {"strain_%": [-2.0, -1.0, 0.0, 1.0, 2.0], "stress_GPa": [-10.51, -5.05, 0.0, 4.65, 8.92], "volume_change_per_unit_strain": 1.42, "band_gap_eV": [6.014, 5.84, 5.623, 5.405, 5.189], "rise_of_the_valence_top_beyond_its_mean_slope_meV": [28, -2, 0, -4, -15], "charge_+1": {"change_in_formation_energy_meV": [-205, -116, 0, 104, 195], "the_same_at_the_conduction_band_meV": [187, 102, 0, -114, -239], "mean_distance_from_O_to_its_4_nearest_Al_Å": [1.933, 1.944, 1.956, 1.967, 1.979]}, "charge_-1": {"change_in_formation_energy_meV": [221, 144, 0, -171, -364], "mean_distance_from_O_to_its_3_nearest_Al_Å": [1.796, 1.797, 1.799, 1.802, 1.806]}, "(+1/-1)_above_the_valence_band_eV": [5.359, 5.276, 5.146, 5.009, 4.866]}, "uniaxial_stress_along_[1 0 0]_unless_another_is_named": {"strain_%": [-1.0, 0.0, 1.0], "stress_GPa": [-3.53, 0.0, 3.35], "volume_change_per_unit_strain": 0.51, "band_gap_eV": [5.698, 5.623, 5.544], "charge_+1": {"change_in_formation_energy_meV": [-40, 0, 38], "the_same_at_the_conduction_band_meV": [35, 0, -41], "mean_distance_from_O_to_its_4_nearest_Al_Å": [1.952, 1.956, 1.96]}, "charge_-1": {"direction": ["[1 1 0]", null, "[1 0 0]"], "change_in_formation_energy_meV": [24, 0, -78], "mean_distance_from_O_to_its_3_nearest_Al_Å": [1.795, 1.799, 1.798]}, "(+1/-1)_above_the_valence_band_eV": [5.179, 5.146, 5.088]}}, "run_times": ["HSE06 relaxation and search for lower states of the perfect supercell, in the DFT code (160 atoms): 27 s on one H200.", "HSE06 relaxation and search for lower states, in the DFT code, 2 runs (160 atoms): 23 to 24 s each on one H200.", "HSE06 relaxations and searches for lower states under strain of the perfect supercell, in the DFT code, 4 runs (160 atoms): 36 to 61 s each on one H200.", "HSE06 relaxations and searches for lower states under strain, in the DFT code, 2 runs (160 atoms): 156 to 160 s each on one H200.", "DD-r²SCAN relaxation and search for lower states of the perfect supercell, in the DFT code (160 atoms): 27 s on one H200.", "DD-r²SCAN relaxation and search for lower states, in the DFT code, 2 runs (160 atoms): 28 to 49 s each on one H200.", "r²SCAN relaxation and search for lower states of the perfect supercell, in the DFT code (160 atoms): 79 s on 8 vCPUs (AMD EPYC).", "r²SCAN relaxation and search for lower states, in the DFT code, 2 runs (160 atoms): 57 to 121 s each on 8 vCPUs (AMD EPYC)."]}